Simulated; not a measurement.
{"series": "Local modes of Al_Ge–H_i(0) across hosts", "what_changes": "the host", "about": "These values are gathered from the members' own records, and the series may have further members that aren't given here. A pair of members is compared in the methods that have both. The methods disagree on it if two put it in opposite orders, each by more than any stated margin, and it's otherwise too close to tell if one is within that margin. Signs are counted likewise. A percentage is null where the mean size is within the margin. Agreement between methods doesn't show that they're right.", "quantities": [{"quantity": "the harmonic wavenumber of the highest local vibrational mode of the defect's light atoms and their neighbours, in cm⁻¹", "methods_and_checks": ["Plane-wave PAW DFT in VASP, by finite displacements, in cells of 64 to 224 sites. Each method relaxes the defect itself, on one fixed lattice. A mode counts as local only outside the host's phonon bands, so a defect with none may still vibrate faster than one whose mode lies in a gap between them. Another method's value is for the mode that is highest in r²SCAN, though it may not be that method's own highest. It's r²SCAN's value times their ratio, which may be from a smaller cell or fewer k-points. A small v is a vacancy. For modes of H, r²SCAN passed a check against 43 measured lines, mostly stretches, in Si, Ge, III–V and II–VI compounds and oxides. Taking the anharmonic fundamental where one is given, it was 3.3% off on average and 12% at worst, and its changes between defects in one host were 15% off, with the right sign in all 61 that were over 3%. Ten of those stretches have only a harmonic value, which was 5% too high on average. With the same anharmonic shifts, HSE06 was about 4% off (mostly too high), PBEsol 6% (mostly too low) and RPBE 3%."], "members": [{"member": "germanium", "note": "In r²SCAN it lies 611% above the host's phonon bands. The light atom with the largest share is H (99%), which is nearest to Ge at 1.59 Å and Al at 1.69 Å.", "r²SCAN": 2111.0, "HSE06": 2110.0, "PBEsol": 1875.0, "RPBE": 1910.0}, {"member": "quartz-type GeO₂", "note": "In r²SCAN it lies 249% above the host's phonon bands. The light atom with the largest share is H (94%), which is nearest to O at 0.98 Å.", "r²SCAN": 3440.0, "HSE06": 3527.0, "PBEsol": 3178.0, "RPBE": 3375.0}, {"member": "rutile GeO₂", "note": "In r²SCAN it lies 293% above the host's phonon bands. The light atom with the largest share is H (94%), which is nearest to O at 0.98 Å.", "r²SCAN": 3391.0, "HSE06": 3479.0, "PBEsol": 3103.0, "RPBE": 3254.0}], "agreement": {"margin": 10.0, "all methods": {"on_each_member's_sign": {"agree": 3, "disagree": 0}, "on_each_pair's_order": {"agree": 3, "disagree": 0}}, "HSE06 against r²SCAN": {"on_each_member's_sign": {"agree": 3, "disagree": 0}, "on_each_pair's_order": {"agree": 3, "disagree": 0}, "mean_difference": 58.0, "mean_absolute_difference_as_percent_of_the_mean_size": 2.0, "mean_absolute_difference_in_changes_between_members_as_percent_of_their_mean_size": 6.7}, "PBEsol against r²SCAN": {"on_each_member's_sign": {"agree": 3, "disagree": 0}, "on_each_pair's_order": {"agree": 3, "disagree": 0}, "mean_difference": -262.0, "mean_absolute_difference_as_percent_of_the_mean_size": 8.8, "mean_absolute_difference_in_changes_between_members_as_percent_of_their_mean_size": 3.9}, "RPBE against r²SCAN": {"on_each_member's_sign": {"agree": 3, "disagree": 0}, "on_each_pair's_order": {"agree": 3, "disagree": 0}, "mean_difference": -134.0, "mean_absolute_difference_as_percent_of_the_mean_size": 4.5, "mean_absolute_difference_in_changes_between_members_as_percent_of_their_mean_size": 10.2}}}]}